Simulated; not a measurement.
{"subject": "Segregation of Sn to the Σ5 (310)[001] symmetric tilt boundary of W (bcc)", "series": ["Guests at the Σ5 (310)[001] symmetric tilt boundary of W (bcc), in which the guest changes", "Sn at the grain boundaries of W (bcc), in which the boundary changes", "Sn at the Σ5 (310)[001] symmetric tilt boundary of bcc metals, in which the host changes"], "method": "Plane-wave PAW r²SCAN, at a cutoff of 330 eV, with no spin–orbit coupling, zero-point energy or entropy. The periodic cell has 130 sites and one guest for every 0.79 nm² of the boundary, 9.4 Å from its images. Its size is fixed, and its second boundary, whose atoms are held, is 13.3 Å away. The learned potential PET-MAD proposed forms at the boundary from 19 starts. r²SCAN relaxed 4 of those forms, mostly the likeliest to be lowest. The perfect crystal, in a cell of 128 sites, was searched likewise. The starts had the guest both on sites and in holes, and an atom that it replaces goes to the perfect crystal. A guest beside a vacancy wasn't tried, and a large one may lie lower there. Relaxations ran to 0.015 eV/Å, looser than the program's default, on 5 k-points with a Gaussian smearing of 0.25 eV. Each energy is a single point on 26 k-points, at a smearing of 0.15 eV, with a search for lower electronic states, extrapolated to no smearing. In those the program solves a few k-points and interpolates to the rest, which isn't its default, and the search's trials take a coarser mesh. The other cells' meshes are about as dense. The other methods are such single points on r²SCAN's lowest structures, scaled to their own volume of W: PBEsol (330 eV, lengths × 0.9952) and RPBE (330 eV, lengths × 1.0091). Neighbours are an element's atoms up to 1.25 times as far as its nearest. A segregation energy is a form's energy less that of the guest's lowest form in the perfect crystal, so a negative one means that the boundary binds it. Whether the guest would dissolve or precipitate isn't tested.", "known_errors": "In our tests on 14 cases in metals, twice the area moved the lowest segregation energy by 0.04 eV on average (6% of the mean size, and at most 0.20 eV), and the change in the work of separation by 0.05 eV on average (5% of the mean size, and at most 0.39 eV). Harder searches on other potentials found a form over 0.05 eV lower, in the bulk or at the boundary, in none of 40 random cases, and on the faces in 1 of 40.", "lab_check": "This sort missed its lab check, of segregation energies in metals. Differences between guests' enthalpies in one metal were off by 0.43 eV, or 139% of their measured size. The median of three of our higher-energy boundaries stood for a polycrystal. Ours is the lowest site's energy at 0 K, while a measurement is made hot, and averages over many sites.", "clean_boundary": {"method": "r²SCAN", "crystal": "bcc", "sigma": 5, "disorientation_deg": 36.87, "energy_J_m2": 2.387, "excess_volume_A": 0.31, "work_of_separation_J_m2": 5.77, "roomiest_hole_radius_A": 2.23, "roomiest_hole_radius_in_the_bulk_A": 1.77, "repeat_in_coincidence_cells": 1, "found_by": "A search of 2,115 trials on interatomic potentials, ranked by the learned PET-MAD, varied the grains' slide, the boundary's number of atoms and its repeat, at the crystal's composition. r²SCAN relaxed the lowest candidates, and this is the lowest of those that ended soundly, or the simplest that ties with it."}, "in_the_perfect_crystal": [{"form": "in place of W", "r²SCAN": {"site_without_the_guest": {"neighbours": "14 W at a mean 2.92 Å", "Voronoi_volume_A3": 15.9}, "guest_to_neighbours_A": {"W": [2.81, 2.81, 2.81, 2.81, 2.81, 2.81, 2.81, 2.81, 3.16, 3.16, 3.16, 3.16, 3.16, 3.16]}, "guest_Voronoi_volume_A3": 16.7, "largest_move_of_the_host_A": 0.06, "guest_Bader_charge_e": -0.04}}], "at_the_boundary": [{"form": "in place of W, on the plane (the roomiest site)", "such_places_per_nm2": 6.3, "r²SCAN": {"site_without_the_guest": {"neighbours": "14 W at a mean 3.03 Å", "Voronoi_volume_A3": 18.0}, "guest_to_neighbours_A": {"W": [2.72, 2.72, 2.82, 2.82, 3.03, 3.03, 3.11, 3.11, 3.18, 3.18, 3.21, 3.21]}, "guest_Voronoi_volume_A3": 18.9, "largest_move_of_the_host_A": 0.1, "guest_Bader_charge_e": -0.05, "segregation_energy_eV": -1.03}}, {"form": "in place of W, 1.2 Å from the plane", "such_places_per_nm2": 12.6, "r²SCAN": {"site_without_the_guest": {"neighbours": "11 W at a mean 2.89 Å", "Voronoi_volume_A3": 16.9}, "guest_to_neighbours_A": {"W": [2.63, 2.75, 2.77, 2.8, 2.8, 2.81, 3.11, 3.13, 3.13, 3.14, 3.22, 3.24]}, "guest_Voronoi_volume_A3": 18.0, "largest_move_of_the_host_A": 0.12, "guest_Bader_charge_e": -0.11, "segregation_energy_eV": -0.94}}, {"form": "in place of W, 2.1 Å from the plane", "such_places_per_nm2": 12.6, "r²SCAN": {"site_without_the_guest": {"neighbours": "13 W at a mean 2.92 Å", "Voronoi_volume_A3": 16.5}, "guest_to_neighbours_A": {"W": [2.75, 2.75, 2.8, 2.83, 2.85, 2.86, 2.89, 3.05, 3.09, 3.12, 3.17, 3.22, 3.23]}, "guest_Voronoi_volume_A3": 17.6, "largest_move_of_the_host_A": 0.12, "guest_Bader_charge_e": -0.14, "segregation_energy_eV": -0.54}}, {"form": "in place of W, 3.2 Å from the plane (the tightest site)", "such_places_per_nm2": 12.6, "r²SCAN": {"site_without_the_guest": {"neighbours": "13 W at a mean 2.90 Å", "Voronoi_volume_A3": 15.9}, "guest_to_neighbours_A": {"W": [2.76, 2.79, 2.8, 2.81, 2.81, 2.82, 2.83, 2.83, 3.12, 3.14, 3.15, 3.18, 3.18, 3.37]}, "guest_Voronoi_volume_A3": 16.8, "largest_move_of_the_host_A": 0.09, "guest_Bader_charge_e": -0.06, "segregation_energy_eV": 0.0}}], "lowest_form": {"segregation_energy_eV": {"r²SCAN": -1.03, "PBEsol": -1.02, "RPBE": -1.02}, "agreement": "The methods agree on the sign. In r²SCAN, PBEsol and RPBE the boundary binds the guest. They span 0.01 eV, or 1% of the largest."}, "cohesion": {"method": "The cell is parted at the weakest cut that was found for the clean boundary (others may be as weak) by 13 Å of vacuum, with a dipole correction, and relaxed. The change in the work of separation is the guest's energy on the faces less that in its lowest form at the boundary (Rice and Wang's measure), so a positive one strengthens it and a negative one embrittles it. This is ideal brittle parting, with no plasticity, and it matters only as far as the guest gathers there. r²SCAN relaxed 3 of the potential's forms on the faces.", "lab_check": "This sort passed its lab check, of the sign of a guest's effect on cohesion in metals. Most of those measurements are loose, and the size of the change is unchecked.", "with_the_guest_in_its_lowest_form_on_or_just_under_either_face": {"form": "in place of W, 0.4 Å beyond the outermost plane of a face", "r²SCAN": {"site_without_the_guest": {"neighbours": "8 W at a mean 2.87 Å"}, "guest_off_that_site_A": 0.45, "guest_to_neighbours_A": {"W": [2.92, 2.92, 2.93, 2.93, 3.18, 3.18, 3.19, 3.37]}, "largest_move_of_the_host_A": 0.1, "guest_Bader_charge_e": -0.19, "change_in_work_function_eV": 0.02, "segregation_energy_eV": -4.02}, "change_in_work_of_separation_eV_per_guest": {"r²SCAN": -2.99, "PBEsol": -2.86, "RPBE": -2.84}, "at_this_coverage": {"r²SCAN": {"J_m2": -0.6, "percent_of_the_clean_work": -10.5}}, "agreement": "The methods agree on the sign. In r²SCAN, PBEsol and RPBE it lowers the work of separation of the boundary. They span 0.15 eV, or 5% of the largest."}, "with_the_guest_left_where_that_cut_finds_it": "the same form"}, "structure": {"about": "The lowest form at the boundary, relaxed in r²SCAN, in Å, from the guest outwards. The boundary is normal to z.", "cell": [[7.922, 5.011, 0.0], [-7.922, 5.011, 0.0], [0.0, 0.0, 26.677]], "atoms": "Sn 0.00 0.00 0.00; W -1.30 0.82 -2.25; W 1.30 0.82 2.25; W 1.23 -2.20 1.26; W -1.24 -2.20 -1.26; W 1.91 0.81 -2.21; W -1.91 0.81 2.21; W -0.37 2.82 1.25; W 0.37 2.82 -1.25; W 3.18 -0.17 -0.01; W -3.18 -0.17 0.01; W -1.98 -2.20 1.24; W 1.97 -2.20 -1.24; W 0.32 -1.19 -3.19; W -0.32 -1.19 3.19; W -2.79 2.80 -1.24; W 2.79 2.80 1.24; W 2.87 -1.18 3.17; W -2.87 -1.18 -3.17; W 0.31 1.82 -4.21; W -0.31 1.82 4.21; W -0.29 -4.20 2.14; W 0.29 -4.20 -2.14; W 3.49 -1.19 -3.18; W -3.49 -1.19 3.18; W 4.46 0.81 2.15; W -4.47 0.81 -2.15; W 4.40 -2.19 1.23; W -4.40 -2.19 -1.23; W -1.28 3.84 -3.17; W 1.28 3.84 3.17; W -1.28 -0.19 -5.19; W 1.28 -0.19 5.19; W -2.87 1.82 -4.20; W 2.87 1.82 4.20; W -1.28 -3.20 -4.19; W 1.28 -3.20 4.19; W 1.89 -0.19 -5.19; W -1.89 -0.19 5.19; W 5.06 0.81 -2.15; W -5.06 0.81 2.15; W 1.90 -3.20 -4.19; W -1.90 -3.20 4.19; W 3.48 1.81 -4.18; W -3.48 1.82 4.18; W 6.33 -0.17 0.01; W -6.33 -0.17 0.00; W 0.31 -2.19 -6.17; W -0.31 -2.19 6.17; W -4.45 -0.19 -5.17; W 4.45 -0.18 5.17; W -1.27 2.83 -6.18; W 1.28 2.83 6.18; W -6.04 -1.17 -3.17; W 6.04 -1.17 3.17; W 1.89 2.83 -6.17; W -1.89 2.83 6.17; W -2.86 -2.18 -6.17; W 2.86 -2.18 6.17; W 5.06 -0.18 -5.17; W -5.06 -0.18 5.17; W 0.31 0.82 -7.19; W -0.31 0.82 7.19; W -3.48 -2.18 6.18; W 3.48 -2.18 -6.18; W -2.86 0.82 -7.19; W 2.86 0.82 7.19; W 3.48 0.82 -7.18; W -3.48 0.82 7.19; W -1.28 -1.18 -8.18; W 1.28 -1.18 8.18; W -1.28 -4.19 -7.18; W 1.28 -4.19 7.18; W 1.89 -1.18 -8.18; W -1.89 -1.18 8.18; W -0.31 3.83 8.18; W 0.31 3.83 -8.18; W 7.62 -0.18 5.17; W -7.62 -0.18 -5.17; W -4.45 -1.18 -8.18; W 4.45 -1.18 8.18; W -6.03 0.82 -7.18; W 6.03 0.82 7.19; W -1.28 1.83 -9.17; W 1.28 1.83 9.17; W 1.89 1.83 -9.17; W -1.89 1.83 9.17; W 5.06 -1.18 -8.18; W -5.06 -1.18 8.18; W 0.31 -3.18 -9.17; W -0.31 -3.18 9.17; W -2.86 -3.18 -9.17; W 2.86 -3.18 9.17; W 0.31 -0.19 -10.18; W -0.31 -0.19 10.18; W -4.45 1.83 -9.17; W 4.45 1.83 9.17; W -2.86 -0.19 -10.18; W 2.86 -0.19 10.18; W 3.48 -0.19 -10.18; W -3.47 -0.19 10.18; W -1.28 -2.18 -11.20; W 1.28 -2.18 11.20; W 0.30 2.83 -11.20; W -0.30 2.83 11.20; W 1.88 -2.18 -11.20; W -1.88 -2.18 11.20; W -6.03 -0.19 -10.18; W 6.03 -0.19 10.18; W -2.87 2.83 -11.19; W 2.87 2.83 11.20; W 6.65 -0.19 -10.18; W -6.64 -0.19 10.18; W -1.21 0.83 -12.11; W 1.21 0.83 12.11; W -4.45 -2.18 -11.19; W 4.45 -2.18 11.20; W 1.96 0.83 -12.11; W -1.96 0.83 12.11; W 0.37 -4.18 -12.11; W -0.37 -4.18 12.11; W -4.38 0.83 -12.11; W 4.38 0.83 12.11; W 5.13 0.83 -12.11; W -5.12 0.83 12.11; W 0.00 -1.21 -13.34; W -3.17 -1.21 -13.34; W 3.17 -1.21 -13.34; W -1.58 3.80 -13.34; W 1.59 3.80 -13.34"}, "run_times": ["relaxations with the learned potential PET-MAD, which propose the guest's sites, 3 runs (128 to 130 atoms): 83 to 146 s each on 16 vCPUs (AMD EPYC).", "r²SCAN relaxation, 16 runs (128 to 131 atoms): 111 to 995 s each on 8 vCPUs (AMD EPYC, AMD EPYC 9755, Intel Xeon, Intel Xeon 6975P-C).", "r²SCAN single point, with a search for lower electronic states, in the DFT code, 2 runs (128 to 130 atoms): 31 to 36 s each on one H200.", "r²SCAN single point, with a search for lower electronic states, in the DFT code, 6 runs (128 to 130 atoms): 403 to 2,120 s each on 16 vCPUs (AMD EPYC, Intel Xeon, Intel Xeon 6975P-C, Intel Xeon Platinum 8259CL).", "PBEsol stresses of the perfect crystal, for its lattice, in the DFT code (1 atoms): 4 s on 16 vCPUs (AMD EPYC).", "PBEsol single point, with a search for lower electronic states, in the DFT code (128 atoms): 125 s on 16 vCPUs (AMD EPYC).", "PBEsol single point, with a search for lower electronic states, in the DFT code, 3 runs (128 to 130 atoms): 14 to 31 s each on one H200.", "RPBE stresses of the perfect crystal, for its lattice, in the DFT code (1 atoms): 5 s on 16 vCPUs (AMD EPYC).", "RPBE single point, with a search for lower electronic states, in the DFT code (128 atoms): 147 s on 16 vCPUs (Intel Xeon).", "RPBE single point, with a search for lower electronic states, in the DFT code, 3 runs (128 to 130 atoms): 12 to 31 s each on one H200.", "PBEsol single point, with a search for lower electronic states, in the DFT code, 2 runs (130 atoms): 29 to 30 s each on one H100.", "RPBE single point, with a search for lower electronic states, in the DFT code, 2 runs (130 atoms): 21 to 27 s each on one H100.", "r²SCAN single point, with a search for lower electronic states, in the DFT code, 2 runs (130 to 131 atoms): 54 to 55 s each on one H100."]}